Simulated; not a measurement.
{"title": "Diffusion of S through RuO₂, as an interstitial", "series": ["Light impurities in RuO₂, between the sites", "S in conducting borides, oxides and phosphides, between the sites"], "method": "Plane-wave PAW DFT in VASP 6.6.1, in a neutral periodic cell of the ideal crystal, of fixed size, with no spin–orbit coupling. The supercells have no spin, though PBEsol tested the guest's main structures for a moment. The learned potentials PET-MAD-S 1.6 and PET-OMat-S 1.0 proposed structures and shaped the optimiser's steps, and give none of the values. r²SCAN relaxed them with quicker settings: a coarse 2×2×2 k-mesh, a smearing of 0.2 eV, a cutoff of 400 eV, and softer PAW datasets, some with fewer semicore shells. Those also gave the guest's force constants, by central differences with the host held still. Its final energies are single points at 500 eV, with the recommended or harder datasets, on a 5×5×5 mesh in the coarse mesh's density (Harris's energy), extrapolated from a smearing of 0.1 eV to none. For those each structure was given any symmetry that it had within 0.1 Å, and stretched to those datasets' lattice, which was relaxed at 800 eV. r²SCAN+rVV10, PBEsol and RPBE gave single points at those structures on the coarse mesh, stretched to each one's own lattice (for r²SCAN+rVV10 only to first order, by the pressure), and take r²SCAN's correction for the mesh and its force constants. Each relaxed its own gases and elements.", "search": "Between them the potentials found 39 forms and tried 173 paths. r²SCAN's runs on those that could matter numbered 78 for single points, 5 for relaxations and 11 for searches for saddles. Each new saddle that converged was followed down to its ends. Twenty random cases were searched again, harder and from another seed but with the same potentials. They gave no path that was over 0.02 eV (1%) lower. The guest may push out a host atom that stays near, but the crystal has no other defect. In a real film, grain boundaries are often much faster than the lattice.", "definitions": "A migration barrier is the highest saddle of the lowest path found on which the guest can travel without end in those directions, over its lowest form. Directions are on the conventional cell's three axes. The diffusivity is a lone interstitial's, from harmonic transition-state theory for each hop found, summed over the crystal's network of them. It counts only the guest's own vibrations, and leaves out the host's, tunnelling, recrossing, expansion, melting and changes of phase. The theory fails where a barrier is under a few kT, and an error of 0.1 eV is 0.75 decades at 400 °C. The activation energy and D₀ are those of the tangent to ln D against 1/kT. The permeability is the interstitials' steady flux times a film's thickness, with 1 bar of each named gas on one side and no guest on the other. It assumes a dilute solution, surfaces in equilibrium with the gases, and that no compound of the guest forms, so under a reactive gas it's only a coefficient, to be scaled down to the guest's real activity. A relaxation volume is the defect's swelling of the crystal at a fixed shape: the rise in the cell's pressure times its volume, over the bulk modulus for an even scaling of the perfect crystal. A free crystal's can differ much where the crystal is anisotropic or its atoms shift under pressure, and a small one even in sign. The strain energy is roughly what the even swelling would release, and hasn't been taken off.", "known_errors": "We found no sound measurement for this sort of guest and host, so these values are unchecked. In tests, a still finer mesh moved barriers by up to 0.04 eV (3%) in eight cases, harder datasets at 600 eV by up to 0.01 eV (1%) in six, and a self-consistent density by as much in five. The fine mesh's own correction can be 0.2 eV (about 10%), so the path that the coarse one chose may not be quite the lowest. The cell's size wasn't tested. Relaxation volumes come from the coarse mesh, and were up to 12% off for five interstitials, and probably about 20% for copper's vacancy, though one doubtful test gave 50%. A hop that seemed to lie well under the highest had only one single point, which can miss its top.", "doubts": ["In tests with spin in another program, r²SCAN gave this crystal moments, alone or around a vacancy, which are probably an error of that functional. These runs leave them out."], "host": {"name": "RuO₂", "structure": "rutile", "space_group": "P4_2/mnm (136)", "r²SCAN lattice constants, Å": [4.482, 4.482, 3.11], "r²SCAN bulk modulus, under a uniform stretch with no relaxation, GPa": 290, "supercell": "144 sites, about 13 Å or more from their images", "formation energy, eV per atom": {"r²SCAN": -1.17, "r²SCAN+rVV10": -1.22, "PBEsol": -1.11, "RPBE": -0.84}, "r²SCAN mean Bader charges, e": {"Ru": 1.82, "O": -0.91}}, "traps": "In r²SCAN, the O vacancy binds this guest by 4.46 eV. In r²SCAN, the Ru vacancy binds this guest by 4.54 eV. With vacancies in equilibrium, r²SCAN has at most about 10^-6 of the guests as interstitials at 400 °C. So a measured diffusivity would be that much lower, unless the guest moves faster with vacancies, which wasn't calculated. Such traps lower the effective diffusivity, but not the steady permeation by interstitials.", "values": {"migration barrier along [0 0 1], eV": {"static": {"r²SCAN": 1.71, "r²SCAN+rVV10": 1.62, "PBEsol": 1.09, "RPBE": 1.3}, "with zero-point energies": {"r²SCAN": 1.64, "r²SCAN+rVV10": 1.55, "PBEsol": 1.02, "RPBE": 1.23}}, "migration barrier in all three dimensions, eV": {"static": {"r²SCAN": 1.74, "r²SCAN+rVV10": 1.68, "PBEsol": 1.09, "RPBE": 1.39}, "with zero-point energies": {"r²SCAN": 1.68, "r²SCAN+rVV10": 1.61, "PBEsol": 1.02, "RPBE": 1.32}}, "agreement": "r²SCAN, r²SCAN+rVV10, PBEsol and RPBE put the lowest static barrier from 1.09 to 1.71 eV, a spread of 36% of r²SCAN's value. Only r²SCAN is at its own minimum and saddle, which may explain part of that.", "diffusivity in the fastest direction": {"direction, in r²SCAN at 400 °C": "All lie within 0.2 decades.", "log₁₀ D, with D in m²/s": {"100 °C": {"r²SCAN": -29.0, "r²SCAN+rVV10": -27.9, "PBEsol": -20.5, "RPBE": -23.5}, "400 °C": {"r²SCAN": -18.9, "r²SCAN+rVV10": -18.3, "PBEsol": -14.2, "RPBE": -15.9}, "800 °C": {"r²SCAN": -14.2, "r²SCAN+rVV10": -13.8, "PBEsol": -11.2, "RPBE": -12.3}}, "activation energy at 400 °C, eV": {"r²SCAN": 1.69, "r²SCAN+rVV10": 1.6, "PBEsol": 1.07, "RPBE": 1.28}, "log₁₀ D₀ at 400 °C, with D₀ in m²/s": {"r²SCAN": -6.3, "r²SCAN+rVV10": -6.3, "PBEsol": -6.2, "RPBE": -6.3}}, "diffusivity in the slowest direction": {"direction, in r²SCAN at 400 °C": "All lie within 0.2 decades.", "log₁₀ D, with D in m²/s": {"100 °C": {"r²SCAN": -29.2, "r²SCAN+rVV10": -28.3, "PBEsol": -20.7, "RPBE": -24.3}, "400 °C": {"r²SCAN": -19.0, "r²SCAN+rVV10": -18.4, "PBEsol": -14.3, "RPBE": -16.2}, "800 °C": {"r²SCAN": -14.2, "r²SCAN+rVV10": -13.8, "PBEsol": -11.3, "RPBE": -12.4}}, "activation energy at 400 °C, eV": {"r²SCAN": 1.71, "r²SCAN+rVV10": 1.64, "PBEsol": 1.07, "RPBE": 1.35}, "log₁₀ D₀ at 400 °C, with D₀ in m²/s": {"r²SCAN": -6.2, "r²SCAN+rVV10": -6.1, "PBEsol": -6.3, "RPBE": -6.1}}, "log₁₀ of the permeability in the fastest direction, in atoms m⁻¹ s⁻¹": {"under S₂": {"100 °C": {"r²SCAN": -44.6, "r²SCAN+rVV10": -42.5, "PBEsol": -38.5, "RPBE": -44.0}, "400 °C": {"r²SCAN": -17.2, "r²SCAN+rVV10": -16.0, "PBEsol": -13.7, "RPBE": -16.8}, "800 °C": {"r²SCAN": -4.3, "r²SCAN+rVV10": -3.6, "PBEsol": -2.2, "RPBE": -4.1}}, "under H₂S and H₂": {"100 °C": {"r²SCAN": -52.6, "r²SCAN+rVV10": -50.4, "PBEsol": -48.4, "RPBE": -51.3}, "400 °C": {"r²SCAN": -20.5, "r²SCAN+rVV10": -19.3, "PBEsol": -18.2, "RPBE": -19.8}, "800 °C": {"r²SCAN": -5.5, "r²SCAN+rVV10": -4.8, "PBEsol": -4.0, "RPBE": -5.1}}}}, "the lowest form, in r²SCAN": {"form": "The guest lies 0.7 Å from the nearest site, which is one of Ru. Site with no atom of its own within 0.7 Å: Ru (0.7 Å from the guest). An atom of Ru (2.1 Å from the guest) lies off the sites, or shares one.", "guest's nearest atoms' distances, Å": {"O": [1.5, 1.51, 1.51]}, "guest's Bader charge, e": 2.72, "guest's Bader volume, Å³": 6.0, "quanta of the guest's vibrations, meV": [75, 82, 85], "relaxation volume, Å³": 17.6, "strain energy of the fixed cell, eV": 0.19, "atoms around the guest (x y z from it, Å)": "O -0.93 1.18 0.00; O -0.26 -0.76 -1.27; O -0.26 -0.76 1.27; Ru 2.04 0.68 0.00; O 2.26 -1.27 0.00; O 1.76 0.88 -1.89; O 1.76 0.88 1.89; O -2.53 -1.45 0.00; Ru -1.64 2.26 -1.62; Ru -1.64 2.26 1.62; Ru -1.64 -2.34 -1.54; Ru -1.64 -2.34 1.54; O -0.72 -3.18 0.00; Ru 0.71 0.04 3.19; Ru 0.71 0.04 -3.19; O -2.97 0.86 -1.57; O -2.97 0.86 1.57"}, "the highest saddle for travel along [0 0 1], in r²SCAN": {"on a hop in which": "an atom of Ru moves 1.16 Å and the guest moves 1.07 Å", "form": "The guest lies 1.27 Å from the nearest site, which is one of O. Site with no atom of its own within 0.7 Å: Ru (1.4 Å from the guest). An atom of Ru (2.1 Å from the guest) lies off the sites, or shares one.", "guest's nearest atoms' distances, Å": {"O": [1.68, 1.69], "Ru": [2.13]}, "guest's Bader charge, e": 1.06, "guest's Bader volume, Å³": 10.8, "quanta of the guest's vibrations across the path, meV": [47, 53], "relaxation volume, Å³": 15.6, "strain energy of the fixed cell, eV": 0.15, "atoms around the guest (x y z from it, Å)": "O 0.28 1.02 1.31; O 0.30 -1.58 -0.52; Ru 2.09 -0.06 -0.44; O 0.32 1.14 -2.20; Ru -0.86 -2.05 1.17; O -1.90 1.63 -0.41; O -2.35 -0.70 1.16; O 2.33 -0.76 1.31; Ru -1.04 2.51 1.18; O 0.00 -1.20 2.75; O -2.26 -0.71 -1.95; Ru -0.93 -2.14 -2.03; Ru 1.38 0.17 2.78; O 2.24 -0.83 -2.14; Ru -3.21 0.15 -0.41; O 2.79 1.65 -0.37; Ru -0.96 2.43 -1.98; O -0.08 3.28 -0.39; O -1.76 -2.93 -0.40"}, "the highest saddle for travel in all three dimensions, in r²SCAN": {"on a hop in which": "the guest moves 1.01 Å and an atom of Ru moves 0.85 Å", "form": "The guest lies 0.86 Å from the nearest site, which is one of Ru. Site with no atom of its own within 0.7 Å: Ru (0.9 Å from the guest). An atom of Ru (2.2 Å from the guest) lies off the sites, or shares one.", "guest's nearest atoms' distances, Å": {"O": [1.55, 1.98, 1.98]}, "guest's Bader charge, e": 1.41, "guest's Bader volume, Å³": 9.7, "quanta of the guest's vibrations across the path, meV": [51, 65], "relaxation volume, Å³": 16.0, "strain energy of the fixed cell, eV": 0.15, "atoms around the guest (x y z from it, Å)": "O -0.27 0.27 -1.50; O -0.63 -1.87 0.18; O 1.87 0.63 0.18; Ru 1.53 -1.53 0.19; O -0.38 0.38 2.12; O -2.53 0.81 0.23; O -0.81 2.53 0.23; O 1.57 -1.57 -1.75; Ru -1.75 1.75 -1.37; Ru -1.69 1.69 1.84; O 1.53 -1.53 2.13; Ru 0.64 -0.64 -3.06"}, "path": {"about": "These hops can be repeated without end, with any steps between forms that differ by under 0.35 Å, which are taken to have no barrier and aren't listed. Energies here are r²SCAN's with the quicker settings, which can be 0.1 eV or more off, over form A, which is the lowest. A form with no energy wasn't fully relaxed in DFT, and its shape may be a learned potential's.", "forms": {"A": {"energy, eV": 0.0, "form": "The guest lies 0.7 Å from the nearest site, which is one of Ru. Site with no atom of its own within 0.7 Å: Ru (0.7 Å from the guest). An atom of Ru (2.1 Å from the guest) lies off the sites, or shares one.", "guest's nearest atoms' distances, Å": {"O": [1.5, 1.51, 1.51]}}, "B": {"energy, eV": null, "form": "The guest lies 0.87 Å from the nearest site, which is one of Ru. Site with no atom of its own within 0.7 Å: Ru (0.9 Å from the guest). An atom of Ru (2.2 Å from the guest) lies off the sites, or shares one.", "guest's nearest atoms' distances, Å": {"O": [1.57, 1.57]}}, "C": {"energy, eV": 1.02, "form": "The guest lies 1.26 Å from the nearest site, which is one of O.", "guest's nearest atoms' distances, Å": {"O": [1.71, 1.72], "Ru": [2.13]}}}, "hops": [{"from": "A", "to": "B", "top, eV": null, "note": "No saddle was shown to join these forms. The path is a learned potential's or a straight one, which DFT checked only by single points."}, {"from": "B", "to": "C", "in which": "an atom of Ru moves 1.16 Å and the guest moves 1.07 Å", "top, eV": 1.73}, {"from": "C", "to": "C", "in which": "the guest moves 0.94 Å", "top, eV": 1.26}, {"from": "C", "to": "B", "in which": "an atom of Ru moves 1.16 Å and the guest moves 1.07 Å", "top, eV": 1.73}, {"from": "B", "to": "A", "top, eV": null, "note": "No saddle was shown to join these forms. The path is a learned potential's or a straight one, which DFT checked only by single points."}]}, "run_times": ["a perfect crystal, relaxed in r²SCAN in VASP, 3 runs (2 to 6 atoms): 171 to 613 s each on 32 vCPUs (AMD EPYC).", "a perfect crystal, relaxed in PBEsol in VASP, 2 runs (2 to 6 atoms): 61 to 317 s each on 32 vCPUs (AMD EPYC).", "a perfect crystal, relaxed in RPBE in VASP, 2 runs (2 to 6 atoms): 104 to 444 s each on 32 vCPUs (AMD EPYC).", "a perfect crystal, relaxed in r²SCAN+rVV10 in VASP, 2 runs (2 to 6 atoms): 169 to 562 s each on 32 vCPUs (AMD EPYC, Intel Xeon).", "a reference gas, relaxed in r²SCAN in VASP, with its vibrations, 4 runs (2 to 3 atoms): 197 to 478 s each on 16 vCPUs (AMD EPYC).", "a reference gas, relaxed in PBEsol in VASP, with its vibrations, 4 runs (2 to 3 atoms): 159 to 297 s each on 16 vCPUs (AMD EPYC).", "a reference gas, relaxed in RPBE in VASP, with its vibrations, 4 runs (2 to 3 atoms): 90 to 297 s each on 16 vCPUs (AMD EPYC, Intel Xeon).", "a reference gas, relaxed in r²SCAN+rVV10 in VASP, with its vibrations, 4 runs (2 to 3 atoms): 550 to 1,131 s each on 16 vCPUs (AMD EPYC, Intel Xeon).", "single points in r²SCAN and r²SCAN+rVV10 in VASP, with Bader charges by critic2, and r²SCAN's levels on the fine mesh, 5 runs (144 to 145 atoms): 7,766 to 23,141 s each on 32 vCPUs (AMD EPYC, Intel Xeon).", "a PBEsol single point in VASP, on the coarse mesh, 5 runs (144 to 145 atoms): 1,091 to 2,217 s each on 16 vCPUs (AMD EPYC, Intel Xeon).", "a RPBE single point in VASP, on the coarse mesh, 5 runs (144 to 145 atoms): 1,454 to 2,574 s each on 16 vCPUs (AMD EPYC, Intel Xeon).", "a search for forms and paths with the learned potential PET-MAD-S 1.6, which only proposes structures (145 atoms): 4,100 s on 8 vCPUs (AMD EPYC).", "a search for forms and paths with the learned potential PET-OMat-S 1.0, which only proposes structures (145 atoms): 3,211 s on 8 vCPUs (Intel Xeon).", "the choice of the next runs, with any further paths from the learned potential PET-MAD-S 1.6, 17 runs: 2 to 8 s each on 4 vCPUs (AMD EPYC, Intel Xeon).", "a r²SCAN single point in VASP, to screen a proposed structure, 78 runs (145 atoms): 804 to 3,863 s each on 16 vCPUs (AMD EPYC, Intel Xeon).", "a r²SCAN relaxation in VASP, with the guest's force constants, 5 runs (145 atoms): 3,353 to 7,961 s each on 32 vCPUs (AMD EPYC, Intel Xeon).", "a r²SCAN search for a saddle in VASP, with the guest's force constants and a descent to its ends, 9 runs (145 atoms): 2,659 to 12,728 s each on 32 vCPUs (AMD EPYC, Intel Xeon).", "a r²SCAN search for a saddle in VASP, from an elastic band, with the guest's force constants and a descent to its ends, 2 runs (145 atoms): 13,287 to 13,892 s each on 32 vCPUs (AMD EPYC, Intel Xeon).", "PBEsol single points in VASP, with and without spin, 2 runs (145 atoms): 3,948 to 5,674 s each on 16 vCPUs (AMD EPYC)."]}